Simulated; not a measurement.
{"formula": "La3CmO4Cl4", "space_group": "Pmm2", "property": "orbital make-up of the electronic states", "method": {"name": "r²SCAN, with Löwdin's projections of the states", "program": "our DFT code", "known_error": "In our tests on 61 crystals, our DFT code and VASP agreed within 0.05 eV on a centre and 1 point on a share nine times in ten, but another choice of orbitals often changes a share by 10 to 60% of itself, and typically moves a centre by 0.1 eV, or by 0.3 for an early metal's d and 0.7 for a metal's p."}, "notes": ["Our DFT code projects the states on free atoms' orbitals, made orthogonal by Löwdin's method, and our own script averages over energy, so counts and shares are approximate.", "A shell's centre is the mean energy of the middle 80% of its filled states, over all its element's atoms, and its marks are the means around their 10% and 90% points. Its count includes its share of the bonds, so a formally empty shell has one too.", "What a shell has below the lowest energy that is counted, as in the 2s bands of N, O and F, is left out, so its count can be short.", "Energies are from the valence-band top, and states are counted down to −12 eV. A shell may have gaps between its marks, so its centre is a mean and needn't be a level. Weight in a distant band can pull a mark far out, and the centre too.", "In reality the 5f states of Cm are much changed by spin–orbit coupling and by correlation, which are left out, so their figures are only a rough guide.", "The shares of the highest filled and the lowest empty state are means over any states that are degenerate with them. Those within 0.3 eV can differ, since a flatter band nearby can outweigh that state.", "The rest of the states lies in shells that aren't named, such as most elements' outer s, or in no orbital, as between the atoms. Most metals' empty p shells aren't projected on, so their neighbours' counts and shares take in part of that weight.", "The d shells of La and Cm are wide enough to take in part of the neighbours' states, so their weight in the filled states can be too high.", "The f shell of La is empty in the free atom, so its count is mixed in from other states, and its weight in the filled states depends much on the projection.", "r²SCAN puts the empty f levels of La too low, so their share of the lowest empty states can be too high.", "The remaining notes are on the crystal's structure and ground state.", "Nearly all the compounds of Cm from which the hull is built are copies of like elements' compounds, so a missing competing phase is likelier than usual.", "The gap in r²SCAN is typically 20 to 30% too narrow, by our tests.", "With spin–orbit coupling a gap in r²SCAN is usually too narrow, so it needn't be nearer the real one than the gap without.", "r²SCAN can choose the wrong magnetic order, or give one to a crystal that really has none."], "values": {"filled_shells": {"La 5d": {"electrons_per_atom": 1.2, "centre_eV": -2.38, "lower_mark_eV": -3.5, "upper_mark_eV": -1.2}, "La 4f": {"electrons_per_atom": 0.2, "centre_eV": -1.45, "lower_mark_eV": -2.7, "upper_mark_eV": -0.5}, "Cm 6d": {"electrons_per_atom": 1.2, "centre_eV": -2.39, "lower_mark_eV": -3.5, "upper_mark_eV": -0.9}, "Cm 5f": {"electrons_per_atom": 7.1, "centre_eV": -0.7, "lower_mark_eV": -1.9, "upper_mark_eV": -0.1}, "O 2p": {"electrons_per_atom": 4.7, "centre_eV": -1.64, "lower_mark_eV": -2.8, "upper_mark_eV": -0.5}, "Cl 3p": {"electrons_per_atom": 5.4, "centre_eV": -2.31, "lower_mark_eV": -3.5, "upper_mark_eV": -1.1}}, "shares_within_0.3_eV_of_the_valence_band_top_percent": {"Cm 5f": 55, "O 2p": 34, "Cl 3p": 5, "Cm 6d": 2, "La 5d": 1, "La 4f": 1, "the rest": 2}, "shares_within_0.3_eV_of_the_conduction_band_bottom_percent": {"La 4f": 32, "Cm 5f": 30, "La 5d": 24, "Cm 6d": 5, "O 2p": 1, "Cl 3p": 1, "the rest": 8}, "shares_of_the_highest_filled_state_percent": {"Cm 5f": 51, "O 2p": 37, "Cl 3p": 6, "Cm 6d": 3, "La 4f": 1, "La 5d": 1, "the rest": 1}, "shares_of_the_lowest_empty_state_percent": {"La 5d": 35, "La 4f": 35, "Cm 5f": 11, "Cm 6d": 7, "the rest": 12}}, "structure": {"cell": {"a": 4.088, "b": 8.171, "c": 6.918}, "sites": [["La", "1a", 0, 0, 0], ["La", "2h", 0.5, 0.2515, 0.3527], ["Cm", "1b", 0, 0.5, 0.0075], ["O", "1c", 0.5, 0, 0.1769], ["O", "1d", 0.5, 0.5, 0.1736], ["O", "2g", 0, 0.2544, 0.1756], ["Cl", "1a", 0, 0, 0.5449], ["Cl", "1b", 0, 0.5, 0.5514], ["Cl", "2h", 0.5, 0.2529, 0.8104]], "relaxed_in": "r²SCAN", "starting_structure": "a guess, made by putting other elements into another crystal's structure, with its cell estimated from like compounds, by learned potentials and a fit to DFT's volumes"}, "ground_state": {"method": "r²SCAN", "program": "our DFT code", "energy_above_hull_meV_per_atom": 4, "magnetic_order": "antiferromagnetic"}, "run_times": {"this_property": ["Our DFT code, r²SCAN single point with density of states (24 atoms, 4×4×4 k-mesh, 8×8×8 k-mesh for the density of states, spin-polarised): 3.7 min on 16 vCPUs (Intel Xeon)."]}}